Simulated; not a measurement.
{"material": "R-3m As(0001) on P-31m CdAs₂O₆(10-11)", "family": "metals on semiconductors and insulators", "design": {"substrate": "CdAs2O6", "film": "As", "fit": 1}, "method": "One abrupt interface between two stoichiometric slabs in vacuum, at 0 K, with the film strained to the substrate. Indices are on the axes of each space group's standard setting. Each crystal was relaxed beforehand in r²SCAN+rVV10 in VASP. The learned potential PET-MAD ranked its faces and endings, and with D3 chose the arrangement, and but for magnetic metals and some other magnets set the film's thinning and inner displacements and each slab's far face, which DFT holds as they are. r²SCAN+rVV10 in our DFT code (PAW, 480 eV, dipole correction) relaxed up to 6 Å on each side of the interface, and the same atoms of each slab alone, for up to three pairs of endings. The values are those of the pair with the highest work of separation less the cost of its two cuts, which is the potential's less what the bare slabs gain in DFT. Band edges are those of the unstrained bulk crystals in HSE06, plus any spin–orbit shift from r²SCAN in VASP, lined up by the atoms' potentials in each slab's middle, and followed to the interface along any field there.", "check_against_measurements": {"summary": "The barriers were compared with published measurements on 249 pairs, whatever face was measured and with a pair's two barriers related by its measured gap, and were 0.45 eV off for electrons and 0.53 for holes (root mean square), with the largest misses on wide gaps. Their differences between two substrates under one metal beat predicting none, though for electrons only narrowly without the gaps of over 5 eV, but those between two metals on one substrate didn't: they were 0.44 eV off against 0.38, though 70% of those measured at 0.2 eV or more had the right sign. The works were compared with those of 62 pairs, mostly from liquid drops on ceramics or glass and then raised by 28% (the median by which the solid metals' calculated surface energies exceed their liquids' measured surface tensions), and were 0.76 J/m² too high on average, most of all on nitrides, SiC and diamond, and their differences were worse than predicting none (1.04 against 0.54 J/m²). The dipole is unchecked. Where two metals' barriers were calculated to differ by 0.65 eV or more, the measured difference was typically a third of that, so a ranking of metals is the calculation's, and may not hold in real contacts. The 25 electron barriers that were calculated at 0.6 eV or less, with 1.5 eV or more for holes, were 0.5 eV too low on average. About a fifth of the library was added after this comparison: most of its magnets, ordered alloys and semimetals, every crystal of over 24 atoms, and those with Pr, Nd or a noble gas. Eleven electron barriers with those metals, seven of them Cr's, were then 0.77 eV off, or 0.43 without Cr on BN, which was 2.2 eV too low. Three more were stopped unfinished.", "properties": {"electron barrier": {"bar": "missed, with an error in a change of substrate of 0.63 eV, against a bar of 0.40 and 1.31 for predicting no change", "least_change_taken_as_resolved": "0.65 eV"}, "hole barrier": {"bar": "missed, with an error in a change of substrate of 0.80 eV, against a bar of 0.40 and 1.71 for predicting no change", "least_change_taken_as_resolved": "0.8 eV"}}, "failed": {"a barrier's change between two metals on one substrate": "an error of 0.44 eV, against a bar of 0.40 and 0.38 for predicting no change", "work of separation": "an error in a change of 1.04 J/m², against a bar of 0.45 and 0.54 for predicting no change"}}, "known_limit": "Against measurements of liquid metals on crystals with a gap, this method's works of separation did worse than predicting no change. They are those of ideal, clean faces, and can be many times the measured ones, above all on diamond, SiC and nitrides.", "warnings": ["Nothing tests how far the two crystals would react in time, or whether this interface could be grown. Other faces, endings or oxygen contents can give very different values."], "caution": "Some of these results are doubtful; see the notes after them.", "substrate": {"formula": "CdAs2O6", "space_group": "P-31m", "lattice_lengths_A": [4.844, 4.844, 4.877], "face": "(10-11)", "cells_in_the_ending": 1, "outer_planes_before_relaxing": "O₂, AsO at 0.7 Å, CdO at 1.2 Å, As at 1.6 Å", "on_the_relaxed_bare_face": "each element's outermost atom lies at a depth of 0.0 Å for O, 0.7 Å for As and 1.0 Å for Cd", "hse06_gap_eV": 4.22, "r2scan_rvv10_gap_without_spin_orbit_coupling_eV": 3.05, "spin_orbit_coupling_included": true, "bare_ionisation_energy_eV": 9.33, "bare_electron_affinity_eV": 5.11}, "film": {"formula": "As", "space_group": "R-3m", "lattice_lengths_A": [3.765, 3.765, 10.711], "face": "(0001)", "cells_in_the_ending": 1, "outer_planes_before_relaxing": "As, As at 1.3 Å", "note": "The lattice lengths are the unstrained crystal's, and the bare levels the strained film's.", "bare_work_function_eV": 4.31}, "fit": "8 cells of As(0001) on 3 of CdAs₂O₆(10-11), with [14-50] along [1-10-1], in 93.5 Å² and 226 atoms; the film is strained by −1.4% and −3.5% in the plane and +5.4% along its normal", "values": {"electron_barrier_eV": 0.4, "hole_barrier_eV": 3.82, "work_of_separation_J_per_m2": 0.47, "shortest_distance_across_A": 2.76, "interface_dipole_eV": -1.2}, "standard_errors": {"electron_barrier_eV": 0.2, "hole_barrier_eV": 0.2, "interface_dipole_eV": 0.2}, "definitions": {"electron_barrier_eV": "The substrate's conduction edge less the Fermi level.", "hole_barrier_eV": "The Fermi level less the substrate's valence edge.", "work_of_separation_J_per_m2": "The energy to part the interface into two relaxed slabs, with the film still strained.", "shortest_distance_across_A": "The shortest distance between an atom of the substrate and one of the film.", "interface_dipole_eV": "How far joining raises the film's levels against the substrate's, from where a common vacuum level puts them.", "standard_errors": "Rough allowances for tied endings, a field in a slab, charge in r²SCAN's bands or a semimetal's gap on the k-mesh. They aren't statistical, and leave out the method's own error."}, "search": ["the learned potential PET-MAD, with D3's dispersion, relaxed 32 placings, and has a work of separation of 0.45 J/m² for this one", "CdAs₂O₆ ends, before relaxing and in one cell of its face, in O₂, AsO at 0.7 Å, CdO at 1.2 Å, As at 1.6 Å", "As ends, before relaxing and in one cell of its face, in As, As at 1.3 Å"], "other_endings": [], "bonding": "shortest distance across 2.76 Å (As–O, the film's atom first); contacts within 1.17 times their covalent radii and 0.7 Å of both atoms' shortest: As–Cd 1.1 per nm² at 3.06 Å", "structure": {"cell_A": [[-7.266, -6.433, 0.0], [7.266, -6.433, 0.0], [0.0, 0.0, 48.0]], "symbols": "O O As O Cd O As O O O O As O Cd O As O O O O As O Cd O As O O O O As O Cd O As O O O O As O Cd O As O O O O As O Cd O As O O O O As O Cd O As O O O O As O Cd O As O O O O As O Cd O As O O O O As O Cd O As O O O O As O Cd O As O O O O As O Cd O As O O O O As O Cd O As O O O O As O Cd O As O O O O As O Cd O As O O O O As O Cd O As O O O O As O Cd O As O O O O As O Cd O As O O As As As As As As As As As As As As As As As As As As As As As As As As As As As As As As As As As As As As As As As As As As As As As As As As As As As As As As As As As As As As As As As As", "substrate_atoms": 162, "positions_from_the_learned_potential_A": [[0.94, -3.65, 7.17], [1.93, -6.12, 7.19], [-2.52, -4.62, 7.85], [-1.55, -3.0, 7.83], [5.0, -7.2, 8.17], [-0.89, -5.17, 8.48], [-0.02, -3.55, 8.68], [0.61, -1.85, 9.08], [1.47, -4.46, 9.39], [5.75, -7.28, 10.31], [-0.65, -3.39, 10.4], [0.0, -1.74, 10.82], [3.33, -6.6, 11.11], [-2.4, -4.5, 11.42], [3.93, -8.84, 11.63], [4.84, -7.27, 11.9], [0.6, -5.58, 12.29], [-0.91, -1.73, 12.43], [-1.51, -4.56, 13.49], [4.24, -7.13, 13.63], [-0.0, -5.45, 14.02], [0.91, -3.87, 14.28], [-0.0, -1.77, 14.55], [1.51, -6.11, 14.82], [-2.42, -4.53, 15.08], [-1.82, -2.85, 15.47], [-0.91, -5.43, 15.61], [3.33, -8.25, 16.67], [-3.02, -4.4, 16.81], [-2.42, -2.71, 17.2], [5.75, -7.57, 17.46], [-0.0, -5.47, 17.73], [-0.91, -3.37, 18.0], [0.0, -1.8, 18.26], [3.02, -6.54, 18.65], [3.93, -9.12, 18.79], [0.91, -5.52, 19.85], [-0.6, -1.67, 19.99], [-2.42, -6.42, 20.37], [-1.51, -4.84, 20.66], [-2.44, -2.75, 20.82], [3.94, -7.08, 21.18], [-0.0, -5.52, 21.44], [0.66, -3.86, 21.88], [1.51, -6.41, 21.97], [-1.47, -2.79, 22.88], [-0.6, -5.4, 23.19], [0.03, -3.72, 23.58], [3.3, -8.5, 23.81], [-2.55, -6.44, 24.08], [1.56, -4.28, 24.44], [-2.33, -2.64, 24.4], [5.35, -7.59, 25.11], [-0.93, -3.64, 25.08], [-1.49, -10.08, 7.17], [6.78, -6.12, 7.19], [2.32, -4.62, 7.85], [3.29, -3.0, 7.83], [-4.68, -7.2, 8.17], [3.96, -5.17, 8.48], [-2.44, -9.98, 8.68], [-1.81, -8.29, 9.08], [-0.95, -10.89, 9.39], [-3.93, -7.28, 10.31], [-3.07, -9.82, 10.4], [-2.42, -8.17, 10.82], [-6.36, -6.6, 11.11], [2.44, -4.5, 11.42], [1.51, -2.41, 11.63], [-4.85, -7.27, 11.9], [5.45, -5.58, 12.29], [-3.33, -8.16, 12.43], [3.33, -4.56, 13.49], [-5.45, -7.13, 13.63], [4.84, -5.45, 14.02], [-1.51, -10.31, 14.28], [-2.42, -8.21, 14.55], [6.36, -6.11, 14.82], [2.42, -4.53, 15.08], [3.02, -2.85, 15.47], [3.93, -5.43, 15.61], [0.91, -1.82, 16.67], [1.82, -4.4, 16.81], [2.42, -2.71, 17.2], [-3.93, -7.57, 17.46], [4.84, -5.47, 17.73], [-3.33, -9.8, 18.0], [-2.42, -8.23, 18.26], [-6.66, -6.54, 18.65], [1.51, -2.69, 18.79], [5.75, -5.52, 19.85], [-3.02, -8.1, 19.99], [2.43, -6.42, 20.37], [3.33, -4.85, 20.66], [2.41, -2.75, 20.84], [-5.75, -7.08, 21.18], [4.84, -5.52, 21.45], [-1.79, -10.28, 21.87], [6.36, -6.39, 21.98], [-3.92, -9.23, 22.93], [4.23, -5.39, 23.2], [-2.43, -10.13, 23.57], [0.88, -2.09, 23.85], [2.29, -6.47, 24.07], [-0.89, -10.68, 24.43], [2.51, -2.63, 24.48], [-4.32, -7.52, 25.07], [3.92, -3.59, 25.13], [-3.91, -3.65, 7.17], [-2.91, -6.12, 7.19], [-0.1, -11.05, 7.85], [0.87, -9.43, 7.83], [0.16, -7.2, 8.17], [-5.73, -5.17, 8.48], [2.4, -9.98, 8.68], [3.03, -8.29, 9.08], [-3.37, -4.46, 9.39], [0.91, -7.28, 10.31], [1.77, -9.82, 10.4], [2.43, -8.17, 10.82], [-1.51, -6.6, 11.11], [0.02, -10.93, 11.42], [-0.91, -8.84, 11.63], [-0.0, -7.27, 11.9], [-4.24, -5.58, 12.29], [1.51, -8.16, 12.43], [0.91, -10.99, 13.49], [-0.6, -7.13, 13.63], [-4.84, -5.45, 14.02], [-3.93, -3.87, 14.28], [2.42, -8.21, 14.55], [-3.33, -6.11, 14.82], [0.0, -10.97, 15.08], [0.6, -9.28, 15.47], [-5.75, -5.43, 15.61], [-1.51, -8.25, 16.67], [-0.6, -10.83, 16.81], [-0.0, -9.14, 17.2], [0.91, -7.57, 17.46], [-4.84, -5.47, 17.73], [1.51, -9.8, 18.0], [2.42, -8.23, 18.26], [-1.82, -6.54, 18.65], [-0.91, -9.12, 18.79], [-3.93, -5.52, 19.85], [1.82, -8.1, 19.99], [0.0, -12.85, 20.37], [0.91, -11.28, 20.66], [-0.02, -9.19, 20.82], [-0.91, -7.09, 21.17], [-4.84, -5.52, 21.44], [-4.19, -3.85, 21.87], [-3.33, -6.4, 21.97], [0.93, -9.22, 22.89], [-5.44, -5.38, 23.19], [2.43, -10.13, 23.57], [-1.55, -8.5, 23.79], [7.16, -6.46, 24.1], [-3.31, -4.23, 24.46], [0.06, -9.07, 24.41], [0.52, -7.58, 25.09], [1.45, -10.07, 25.09], [-1.39, -11.12, 40.83], [4.07, -5.77, 39.49], [2.24, -6.88, 36.54], [-1.39, -11.18, 35.22], [4.06, -5.82, 32.77], [2.24, -6.9, 31.45], [-1.38, -11.25, 28.5], [3.96, -5.95, 27.4], [4.06, -7.91, 40.83], [2.25, -8.99, 39.49], [0.43, -10.1, 36.54], [4.06, -7.97, 35.22], [2.24, -9.03, 32.77], [0.43, -10.12, 31.44], [4.02, -7.95, 28.94], [2.34, -8.99, 27.4], [-5.02, -4.69, 40.83], [0.43, -12.2, 39.49], [5.88, -6.88, 36.54], [-5.02, -4.75, 35.22], [0.43, -12.25, 32.77], [5.88, -6.89, 31.44], [-5.02, -4.83, 28.48], [0.42, -12.37, 27.17], [0.43, -1.47, 40.83], [-1.38, -2.55, 39.49], [-3.21, -3.67, 36.54], [0.42, -1.53, 35.22], [-1.39, -2.6, 32.77], [-3.21, -3.68, 31.45], [0.43, -1.51, 28.69], [-1.5, -2.67, 27.63], [-1.39, -4.69, 40.83], [-3.2, -5.77, 39.49], [-5.02, -6.88, 36.54], [-1.39, -4.75, 35.22], [-3.21, -5.82, 32.77], [-5.02, -6.9, 31.44], [-1.42, -4.85, 28.85], [-3.1, -5.89, 27.3], [-3.2, -7.91, 40.83], [2.25, -2.55, 39.49], [0.43, -3.67, 36.54], [-3.21, -7.97, 35.22], [2.24, -2.6, 32.77], [0.42, -3.68, 31.45], [-3.19, -8.03, 28.58], [2.18, -2.71, 27.42], [2.25, -4.69, 40.83], [0.43, -5.77, 39.49], [-1.39, -6.88, 36.54], [2.24, -4.75, 35.22], [0.43, -5.82, 32.77], [-1.39, -6.9, 31.44], [2.23, -4.8, 28.78], [0.4, -5.85, 27.46], [0.43, -7.91, 40.83], [-1.38, -8.99, 39.49], [4.06, -3.67, 36.54], [0.42, -7.97, 35.22], [-1.39, -9.03, 32.77], [4.07, -3.68, 31.44], [0.42, -8.03, 28.69], [-1.34, -9.07, 27.28]], "relaxed_positions_A": [[0.94, -3.65, 7.17], [1.93, -6.12, 7.19], [-2.52, -4.62, 7.85], [-1.55, -3.0, 7.83], [5.0, -7.2, 8.17], [-0.89, -5.17, 8.48], [-0.02, -3.55, 8.68], [0.61, -1.85, 9.08], [1.47, -4.46, 9.39], [5.75, -7.28, 10.31], [-0.65, -3.39, 10.4], [0.0, -1.74, 10.82], [3.33, -6.6, 11.11], [-2.4, -4.5, 11.42], [3.93, -8.84, 11.63], [4.84, -7.27, 11.9], [0.6, -5.58, 12.29], [-0.91, -1.73, 12.43], [-1.51, -4.56, 13.49], [4.24, -7.13, 13.63], [0.0, -5.45, 14.02], [0.91, -3.87, 14.28], [0.0, -1.77, 14.55], [1.51, -6.11, 14.82], [-2.42, -4.53, 15.08], [-1.82, -2.85, 15.47], [-0.91, -5.43, 15.61], [3.33, -8.25, 16.67], [-3.02, -4.4, 16.81], [-2.42, -2.71, 17.2], [5.75, -7.57, 17.46], [0.0, -5.47, 17.73], [-0.91, -3.37, 18.0], [0.0, -1.8, 18.26], [3.02, -6.54, 18.65], [3.93, -9.12, 18.79], [0.91, -5.52, 19.85], [-0.6, -1.66, 19.98], [-2.42, -6.4, 20.37], [-1.5, -4.84, 20.64], [-2.44, -2.75, 20.85], [3.94, -7.07, 21.17], [0.0, -5.51, 21.45], [0.66, -3.84, 21.87], [1.51, -6.4, 21.96], [-1.46, -2.76, 22.89], [-0.6, -5.38, 23.17], [0.05, -3.71, 23.59], [3.3, -8.48, 23.77], [-2.53, -6.42, 24.11], [1.55, -4.29, 24.45], [-2.33, -2.62, 24.41], [5.33, -7.56, 25.11], [-0.94, -3.63, 25.09], [-1.49, -10.08, 7.17], [6.78, -6.12, 7.19], [2.32, -4.62, 7.85], [3.29, -3.0, 7.83], [-4.68, -7.2, 8.17], [3.96, -5.17, 8.48], [-2.44, -9.98, 8.68], [-1.81, -8.29, 9.08], [-0.95, -10.89, 9.39], [-3.93, -7.28, 10.31], [-3.07, -9.82, 10.4], [-2.42, -8.17, 10.82], [-6.36, -6.6, 11.11], [2.44, -4.5, 11.42], [1.51, -2.41, 11.63], [-4.85, -7.27, 11.9], [5.45, -5.58, 12.29], [-3.33, -8.16, 12.43], [3.33, -4.56, 13.49], [-5.45, -7.13, 13.63], [4.84, -5.45, 14.02], [-1.51, -10.31, 14.28], [-2.42, -8.21, 14.55], [6.36, -6.11, 14.82], [2.42, -4.53, 15.08], [3.02, -2.85, 15.47], [3.93, -5.43, 15.61], [0.91, -1.82, 16.67], [1.82, -4.4, 16.81], [2.42, -2.71, 17.2], [-3.93, -7.57, 17.46], [4.84, -5.47, 17.73], [-3.33, -9.8, 18.0], [-2.42, -8.23, 18.26], [-6.66, -6.54, 18.65], [1.51, -2.69, 18.79], [5.75, -5.52, 19.85], [-3.03, -8.09, 19.98], [2.42, -6.41, 20.38], [3.33, -4.84, 20.64], [2.42, -2.74, 20.88], [-5.75, -7.07, 21.18], [4.84, -5.51, 21.45], [-1.82, -10.26, 21.84], [6.36, -6.39, 21.98], [-3.94, -9.22, 22.97], [4.23, -5.37, 23.19], [-2.44, -10.11, 23.57], [0.89, -2.08, 23.86], [2.29, -6.45, 24.11], [-0.89, -10.67, 24.38], [2.51, -2.6, 24.57], [-4.28, -7.46, 25.06], [3.95, -3.59, 25.14], [-3.91, -3.65, 7.17], [-2.91, -6.12, 7.19], [-0.1, -11.05, 7.85], [0.87, -9.43, 7.83], [0.16, -7.2, 8.17], [-5.73, -5.17, 8.48], [2.4, -9.98, 8.68], [3.03, -8.29, 9.08], [-3.37, -4.46, 9.39], [0.91, -7.28, 10.31], [1.77, -9.82, 10.4], [2.43, -8.17, 10.82], [-1.51, -6.6, 11.11], [0.02, -10.93, 11.42], [-0.91, -8.84, 11.63], [-0.0, -7.27, 11.9], [-4.24, -5.58, 12.29], [1.51, -8.16, 12.43], [0.91, -10.99, 13.49], [-0.6, -7.13, 13.63], [-4.84, -5.45, 14.02], [-3.93, -3.87, 14.28], [2.42, -8.21, 14.55], [-3.33, -6.11, 14.82], [0.0, -10.97, 15.08], [0.6, -9.28, 15.47], [-5.75, -5.43, 15.61], [-1.51, -8.25, 16.67], [-0.6, -10.83, 16.81], [0.0, -9.14, 17.2], [0.91, -7.57, 17.46], [-4.84, -5.47, 17.73], [1.51, -9.8, 18.0], [2.42, -8.23, 18.26], [-1.82, -6.54, 18.65], [-0.91, -9.12, 18.79], [-3.93, -5.52, 19.85], [1.82, -8.1, 19.98], [0.0, -12.84, 20.38], [0.92, -11.27, 20.64], [-0.03, -9.18, 20.85], [-0.91, -7.07, 21.16], [-4.84, -5.5, 21.45], [-4.2, -3.83, 21.86], [-3.32, -6.39, 21.97], [0.94, -9.19, 22.88], [-5.44, -5.36, 23.18], [2.42, -10.1, 23.56], [-1.55, -8.48, 23.75], [7.17, -6.44, 24.15], [-3.32, -4.2, 24.45], [0.05, -9.04, 24.4], [0.49, -7.54, 25.05], [1.44, -10.04, 25.07], [-1.39, -11.11, 40.77], [4.06, -5.75, 39.44], [2.23, -6.87, 36.48], [-1.4, -11.17, 35.16], [4.05, -5.8, 32.71], [2.23, -6.88, 31.4], [-1.37, -11.28, 28.47], [3.95, -5.99, 27.38], [4.06, -7.89, 40.77], [2.24, -8.97, 39.44], [0.42, -10.09, 36.48], [4.05, -7.95, 35.16], [2.23, -9.02, 32.71], [0.41, -10.1, 31.39], [4.01, -7.96, 28.99], [2.33, -9.0, 27.47], [-5.03, -4.68, 40.77], [0.42, -12.19, 39.44], [5.87, -6.87, 36.48], [-5.03, -4.74, 35.16], [0.42, -12.23, 32.71], [5.88, -6.88, 31.39], [-5.05, -4.87, 28.5], [0.41, -12.39, 27.12], [0.42, -1.46, 40.77], [-1.39, -2.54, 39.44], [-3.22, -3.65, 36.48], [0.42, -1.52, 35.16], [-1.4, -2.58, 32.71], [-3.23, -3.66, 31.39], [0.42, -1.54, 28.64], [-1.54, -2.7, 27.64], [-1.39, -4.68, 40.77], [-3.21, -5.75, 39.44], [-5.03, -6.87, 36.48], [-1.4, -4.74, 35.16], [-3.22, -5.8, 32.71], [-5.03, -6.88, 31.4], [-1.43, -4.87, 28.89], [-3.1, -5.88, 27.3], [-3.21, -7.89, 40.77], [2.24, -2.54, 39.44], [0.42, -3.65, 36.48], [-3.22, -7.95, 35.16], [2.23, -2.58, 32.71], [0.42, -3.66, 31.4], [-3.21, -8.06, 28.52], [2.16, -2.74, 27.35], [2.24, -4.68, 40.77], [0.42, -5.75, 39.44], [-1.4, -6.87, 36.48], [2.23, -4.74, 35.16], [0.42, -5.8, 32.71], [-1.41, -6.88, 31.4], [2.24, -4.8, 28.76], [0.39, -5.88, 27.48], [0.42, -7.89, 40.77], [-1.39, -8.97, 39.44], [4.05, -3.65, 36.48], [0.42, -7.95, 35.16], [-1.4, -9.02, 32.71], [4.06, -3.67, 31.4], [0.39, -8.06, 28.74], [-1.33, -9.09, 27.25]], "largest_force_eV_per_A": 0.183}, "notes_on_the_results": {"warnings": ["The Fermi level has reached r²SCAN's own conduction band, whose carriers hold it back, so the barriers are less sure. The edges are read just behind the relaxed atoms.", "As has few states at its Fermi level, which its faces, strain or doping can therefore move, and it's calculated without spin–orbit coupling."]}, "run_times": ["structure search with the learned potential PET-MAD and D3 (226 atoms): 842 s on 16 vCPUs (AMD EPYC).", "r²SCAN+rVV10 potentials and edges of a bulk crystal in our DFT code (9 atoms): 6 s on 16 vCPUs (AMD EPYC).", "HSE06 band edges of a bulk crystal in our DFT code (9 atoms): 12 s on 16 vCPUs (AMD EPYC).", "r²SCAN+rVV10 relaxation of a slab in our DFT code, 3 runs (64 to 226 atoms): 71 to 2,014 s each on 16 vCPUs (Intel Xeon).", "r²SCAN+rVV10 single point of a slab in our DFT code, 2 runs (162 to 226 atoms): 203 to 862 s each on 60 vCPUs (Intel Xeon).", "r²SCAN+rVV10 single point of a slab in our DFT code (64 atoms): 188 s on 16 vCPUs (Intel Xeon)."]}